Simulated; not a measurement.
{"material": "P2₁/m HfS₃(001) on Fm-3m SnTe(110)", "family": "junctions of semiconductors and insulators", "design": {"substrate": "SnTe", "film": "HfS3", "fit": 1}, "method": "One abrupt interface between two stoichiometric slabs in vacuum, at 0 K, with the film strained to the substrate. Indices are on the axes of each space group's standard setting. Each crystal was relaxed beforehand in r²SCAN+rVV10 in VASP. The learned potential PET-MAD ranked its faces and endings, and with D3 chose the arrangement, and but for magnetic metals and some other magnets set the film's thinning and inner displacements and each slab's far face, which DFT holds as they are. r²SCAN+rVV10 in our DFT code (PAW, 480 eV, dipole correction) relaxed up to 6 Å on each side of the interface, and the same atoms of each slab alone, for up to three pairs of endings. The values are those of the pair with the highest work of separation less the cost of its two cuts, which is the potential's. Band edges are those of the unstrained bulk crystals in HSE06, plus any spin–orbit shift, lined up by the atoms' potentials in each slab's middle, and followed to the interface along any field there. The spin–orbit shifts of SnTe are HSE06's own, on that build. They're how far the whole zone's edges move, against the mean potential, when the coupling is turned on. The spin–orbit shifts of HfS₃ are from r²SCAN in VASP. For HfS₃, VASP's first run ended with a residual of over 0.02 in its density, so the shifts are a second's, which left the kinetic energy's density unmixed.", "check_against_measurements": {"summary": "The valence offsets were compared with published measurements on 103 pairs, whatever face was measured, and the conduction offsets on 40, many of them derived from measured gaps. They were 0.91 and 0.93 eV off (root mean square). Half of the valence offsets were within 0.38 eV, but 19 missed by over 1 eV, and the worst by 3.9 eV. Sorted afterwards, those with a face that is said to be made neutral by a partly filled plane, or with a warning of a field, did no better than predicting no change, and those with a gap of over 6 eV were about 1.2 eV off. The work and the dipole are unchecked. About a fifth of the library was added after this comparison: most of its magnets, ordered alloys and semimetals, every crystal of over 24 atoms, and those with Pr, Nd or a noble gas.", "properties": {"valence offset": {"bar": "missed, with a mean error in a change of 0.92 eV, against a bar of 0.35 and 1.76 for predicting no change", "least_change_taken_as_resolved": "0.95 eV"}, "conduction offset": {"bar": "missed, with a mean error in a change of 0.70 eV, against a bar of 0.35 and 1.42 for predicting no change", "least_change_taken_as_resolved": "0.95 eV"}}}, "known_limit": "Our DFT code often warns that a k-mesh, which is shifted off Γ, lacks the crystal's symmetry. For 107 bulk crystals with that warning, the HSE06 gaps were within 0.1 eV of VASP's. Its effect on the slabs is untested.", "warnings": ["Nothing tests how far the two crystals would react in time, or whether this interface could be grown. Other faces, endings or oxygen contents can give very different values."], "caution": "Some of these results are doubtful; see the notes after them.", "substrate": {"formula": "SnTe", "space_group": "Fm-3m", "lattice_lengths_A": [6.337, 6.337, 6.337], "face": "(110)", "cells_in_the_ending": 1, "outer_planes_before_relaxing": "SnTe, SnTe at 2.2 Å", "on_the_relaxed_bare_face": "each element's outermost atom lies at a depth of 0.0 Å for Te and 0.2 Å for Sn", "hse06_gap_eV": null, "r2scan_rvv10_gap_without_spin_orbit_coupling_eV": 0.06, "spin_orbit_coupling_included": true, "bare_ionisation_energy_eV": null, "bare_electron_affinity_eV": null}, "film": {"formula": "HfS3", "space_group": "P2_1/m", "lattice_lengths_A": [5.096, 3.591, 8.996], "face": "(001)", "cells_in_the_ending": 1, "outer_planes_before_relaxing": "S₂, Hf at 1.6 Å, S at 2.5 Å", "on_the_relaxed_bare_face": "each element's outermost atom lies at a depth of 0.0 Å for S and 1.5 Å for Hf", "note": "The lattice lengths are the unstrained crystal's, and the bare levels the strained film's.", "hse06_gap_eV": 1.93, "r2scan_rvv10_gap_without_spin_orbit_coupling_eV": 1.41, "spin_orbit_coupling_included": true, "bare_ionisation_energy_eV": 6.59, "bare_electron_affinity_eV": 4.66}, "fit": "3 cells of HfS₃(001) on 2 of SnTe(110), with [1-10] along [001], in 56.8 Å² and 112 atoms; the film is strained by +1.9% and +1.5% in the plane and −0.8% along its normal", "values": {"valence_offset_eV": null, "conduction_offset_eV": null, "work_of_separation_J_per_m2": 0.28, "shortest_distance_across_A": 3.42, "interface_dipole_eV": 0.24, "alignment": null}, "standard_errors": {"valence_offset_eV": null, "conduction_offset_eV": null, "interface_dipole_eV": 0.2}, "definitions": {"valence_offset_eV": "The film's valence edge less the substrate's.", "conduction_offset_eV": "The film's conduction edge less the substrate's.", "work_of_separation_J_per_m2": "The energy to part the interface into two relaxed slabs, with the film still strained.", "shortest_distance_across_A": "The shortest distance between an atom of the substrate and one of the film.", "interface_dipole_eV": "How far joining raises the film's levels against the substrate's, from where a common vacuum level puts them.", "standard_errors": "Rough allowances for tied endings, a field in a slab, charge in r²SCAN's bands or a semimetal's gap on the k-mesh. They aren't statistical, and leave out the method's own error."}, "search": ["the learned potential PET-MAD, with D3's dispersion, relaxed 32 placings, and has a work of separation of 0.34 J/m² for this one", "SnTe ends, before relaxing and in one cell of its face, in SnTe, SnTe at 2.2 Å", "HfS₃ ends, before relaxing and in one cell of its face, in S₂, Hf at 1.6 Å, S at 2.5 Å"], "other_endings": [], "bonding": "shortest distance across 3.42 Å (S–Sn, the film's atom first); contacts within 1.17 times their covalent radii and 0.7 Å of both atoms' shortest: none", "structure": {"cell_A": [[0.0, 6.337, 0.0], [-8.962, 0.0, 0.0], [0.0, 0.0, 60.48]], "symbols": "Sn Te Sn Te Sn Te Sn Te Sn Te Sn Te Sn Te Sn Te Sn Te Sn Te Sn Te Sn Te Sn Te Sn Te Sn Te Sn Te Sn Te Sn Te Sn Te Sn Te S S Hf S S Hf S S S S Hf S S Hf S S S S Hf S S Hf S S S S Hf S S Hf S S S S Hf S S Hf S S S S Hf S S Hf S S S S Hf S S Hf S S S S Hf S S Hf S S S S Hf S S Hf S S", "substrate_atoms": 40, "positions_from_the_learned_potential_A": [[-2.24, 3.33, 6.94], [-2.24, 6.26, 6.85], [-4.48, 6.33, 8.88], [-0.0, 3.12, 8.95], [-2.24, 3.17, 11.33], [-2.24, 0.0, 11.33], [-4.48, 6.34, 13.57], [-4.48, 3.17, 13.57], [-2.24, 3.17, 15.81], [-2.24, 0.0, 15.81], [-4.48, 0.0, 18.05], [-4.48, 3.17, 18.05], [-2.24, 3.17, 20.29], [-2.24, 6.34, 20.29], [-4.46, 0.07, 22.46], [-4.48, 3.12, 22.42], [-2.23, 3.18, 24.9], [-2.23, 6.29, 24.83], [-4.46, 0.18, 26.9], [-4.47, 3.11, 26.92], [-6.72, 3.33, 6.94], [-6.73, 6.26, 6.85], [-8.96, 6.33, 8.88], [-4.48, 3.12, 8.95], [-6.72, 3.17, 11.33], [-6.72, 0.0, 11.33], [0.0, 6.34, 13.57], [0.0, 3.17, 13.57], [-6.72, 3.17, 15.81], [-6.72, 0.0, 15.81], [0.0, 0.0, 18.05], [0.0, 3.17, 18.05], [-6.72, 3.17, 20.29], [-6.72, 6.34, 20.29], [-8.95, 0.06, 22.45], [-8.96, 3.13, 22.43], [-6.7, 3.18, 24.9], [-6.74, 6.29, 24.85], [-8.95, 0.19, 26.96], [-8.94, 3.12, 26.87], [-0.61, 2.01, 53.63], [-2.4, 5.82, 53.62], [-4.5, 6.02, 52.09], [-3.0, 1.8, 51.2], [-3.0, 4.97, 50.26], [-1.51, 0.74, 49.38], [-3.61, 0.95, 47.85], [-2.41, 2.63, 47.83], [-2.92, 5.11, 44.8], [-1.71, 0.46, 44.78], [-3.81, 0.66, 43.26], [-2.31, 2.78, 42.36], [-2.32, 5.94, 41.42], [-0.82, 1.72, 40.53], [-2.92, 1.92, 39.01], [-4.71, 5.72, 38.99], [-2.23, 6.09, 35.95], [-1.02, 1.43, 35.94], [-3.12, 1.64, 34.41], [-4.61, 5.87, 33.52], [-1.62, 0.59, 32.58], [-3.12, 4.81, 31.71], [-2.22, 2.91, 30.15], [-4.01, 0.38, 30.16], [-3.6, 4.12, 53.63], [-5.39, 1.59, 53.62], [-7.49, 1.8, 52.09], [-5.99, 3.91, 51.2], [-5.99, 0.74, 50.26], [-4.5, 2.85, 49.38], [-6.6, 3.06, 47.85], [-5.4, 4.75, 47.83], [-5.9, 0.88, 44.8], [-4.7, 2.57, 44.78], [-6.8, 2.77, 43.26], [-5.3, 4.89, 42.36], [-5.3, 1.72, 41.42], [-3.81, 3.83, 40.53], [-5.91, 4.03, 39.01], [-7.69, 1.5, 38.99], [-5.21, 1.86, 35.95], [-4.01, 3.55, 35.94], [-6.11, 3.75, 34.41], [-7.61, 1.64, 33.52], [-4.61, 2.7, 32.58], [-6.11, 0.59, 31.72], [-5.22, 5.03, 30.18], [-7.0, 2.5, 30.17], [-6.59, 6.24, 53.63], [-8.38, 3.71, 53.62], [-1.51, 3.91, 52.09], [-0.02, 6.02, 51.2], [-0.02, 2.85, 50.26], [-7.49, 4.97, 49.38], [-0.62, 5.17, 47.85], [-8.39, 0.52, 47.83], [-8.89, 3.0, 44.8], [-7.68, 4.68, 44.78], [-0.82, 4.89, 43.26], [-8.29, 0.66, 42.36], [-8.29, 3.83, 41.42], [-6.79, 5.94, 40.53], [-8.89, 6.15, 39.01], [-1.72, 3.61, 38.99], [-8.2, 3.97, 35.95], [-6.99, 5.66, 35.94], [-0.13, 5.86, 34.41], [-1.62, 3.75, 33.52], [-7.6, 4.81, 32.58], [-0.14, 2.7, 31.7], [-8.19, 0.79, 30.14], [-1.04, 4.62, 30.18]], "relaxed_positions_A": [[-2.24, 3.33, 6.94], [-2.24, 6.26, 6.85], [-4.48, 6.33, 8.88], [-0.0, 3.12, 8.95], [-2.24, 3.17, 11.33], [-2.24, 0.0, 11.33], [-4.48, 6.34, 13.57], [-4.48, 3.17, 13.57], [-2.24, 3.17, 15.81], [-2.24, 0.0, 15.81], [-4.48, 0.0, 18.05], [-4.48, 3.17, 18.05], [-2.24, 3.17, 20.29], [-2.24, 6.34, 20.29], [-4.48, 0.13, 22.43], [-4.48, 3.13, 22.48], [-2.24, 3.19, 24.92], [-2.24, 6.29, 24.8], [-4.48, 0.2, 26.82], [-4.47, 3.1, 26.96], [-6.72, 3.33, 6.94], [-6.73, 6.26, 6.85], [-8.96, 6.33, 8.88], [-4.48, 3.12, 8.95], [-6.72, 3.17, 11.33], [-6.72, 0.0, 11.33], [0.0, 6.34, 13.57], [0.0, 3.17, 13.57], [-6.72, 3.17, 15.81], [-6.72, 0.0, 15.81], [0.0, 0.0, 18.05], [0.0, 3.17, 18.05], [-6.72, 3.17, 20.29], [-6.72, 6.34, 20.29], [-8.96, 0.13, 22.42], [-8.96, 3.13, 22.48], [-6.71, 3.19, 24.91], [-6.73, 6.3, 24.81], [-8.97, 0.19, 26.85], [-8.95, 3.1, 26.92], [-0.61, 2.03, 53.69], [-2.4, 5.84, 53.67], [-4.49, 6.05, 52.15], [-3.0, 1.82, 51.25], [-3.0, 4.99, 50.32], [-1.51, 0.76, 49.43], [-3.6, 0.97, 47.91], [-2.41, 2.66, 47.89], [-2.91, 5.13, 44.85], [-1.7, 0.48, 44.84], [-3.8, 0.68, 43.31], [-2.31, 2.8, 42.42], [-2.31, 5.97, 41.48], [-0.81, 1.74, 40.58], [-2.91, 1.95, 39.06], [-4.7, 5.75, 39.04], [-2.22, 6.11, 36.01], [-1.01, 1.46, 35.99], [-3.11, 1.66, 34.46], [-4.6, 5.89, 33.57], [-1.62, 0.61, 32.63], [-3.11, 4.82, 31.74], [-2.21, 2.92, 30.2], [-4.0, 0.4, 30.2], [-3.59, 4.15, 53.69], [-5.39, 1.62, 53.67], [-7.48, 1.82, 52.15], [-5.99, 3.94, 51.25], [-5.99, 0.76, 50.32], [-4.49, 2.88, 49.43], [-6.59, 3.08, 47.91], [-5.39, 4.77, 47.89], [-5.9, 0.91, 44.85], [-4.69, 2.59, 44.84], [-6.79, 2.8, 43.31], [-5.29, 4.91, 42.42], [-5.3, 1.74, 41.48], [-3.8, 3.85, 40.58], [-5.9, 4.06, 39.06], [-7.69, 1.52, 39.04], [-5.21, 1.88, 36.01], [-4.0, 3.57, 35.99], [-6.1, 3.77, 34.46], [-7.6, 1.66, 33.57], [-4.61, 2.72, 32.63], [-6.1, 0.61, 31.75], [-5.22, 5.05, 30.21], [-6.99, 2.52, 30.2], [-6.58, 6.26, 53.69], [-8.37, 3.73, 53.67], [-1.51, 3.93, 52.15], [-0.01, 6.05, 51.25], [-0.01, 2.88, 50.32], [-7.48, 4.99, 49.43], [-0.62, 5.19, 47.91], [-8.38, 0.55, 47.89], [-8.89, 3.02, 44.85], [-7.68, 4.7, 44.84], [-0.82, 4.91, 43.31], [-8.28, 0.69, 42.42], [-8.28, 3.85, 41.48], [-6.79, 5.97, 40.58], [-8.89, 6.17, 39.06], [-1.71, 3.64, 39.04], [-8.2, 4.0, 36.01], [-6.99, 5.68, 35.99], [-0.12, 5.89, 34.46], [-1.62, 3.78, 33.57], [-7.59, 4.83, 32.63], [-0.13, 2.73, 31.74], [-8.18, 0.82, 30.19], [-1.03, 4.63, 30.2]], "largest_force_eV_per_A": 0.017}, "notes_on_the_results": {"warnings": ["Over the whole zone, and with spin–orbit coupling, HSE06 leaves SnTe next to no gap, so it has no band edges to line up."], "why_null": "Values of hse06_gap_eV, bare_ionisation_energy_eV, bare_electron_affinity_eV, valence_offset_eV, conduction_offset_eV and alignment that aren't known to be sound are left out."}, "run_times": ["structure search with the learned potential PET-MAD and D3 (112 atoms): 135 s on 16 vCPUs (AMD EPYC).", "r²SCAN+rVV10 potentials and edges of a bulk crystal in our DFT code, 2 runs (2 to 8 atoms): 4 to 7 s each on 16 vCPUs (AMD EPYC, Intel Xeon).", "HSE06 band edges of a bulk crystal in our DFT code, 2 runs (2 to 8 atoms): 4 to 13 s each on 16 vCPUs (AMD EPYC, Intel Xeon).", "r²SCAN+rVV10 relaxation of a slab in our DFT code, 3 runs (40 to 112 atoms): 60 to 339 s each on 16 vCPUs (AMD EPYC).", "r²SCAN+rVV10 single point of a slab in our DFT code, 3 runs (40 to 112 atoms): 40 to 227 s each on 16 vCPUs (AMD EPYC, Intel Xeon).", "HSE06 band edges of SnTe, at listed points and over the zone, in our DFT code (2 atoms): 7 s on 16 vCPUs (AMD EPYC).", "HSE06 band edges of SnTe over the zone, without and with spin–orbit coupling, each started from r²SCAN, in our DFT code (2 atoms): 16 s on 16 vCPUs (Intel Xeon).", "HSE06 band edges of HfS₃, at listed points and over the zone, in our DFT code (8 atoms): 8 s on 16 vCPUs (AMD EPYC)."]}